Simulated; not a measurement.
{"material": "Pbam PbZrO₃(100) on Pnma LaInO₃(001)", "family": "junctions of semiconductors and insulators", "design": {"substrate": "LaInO3", "film": "PbZrO3", "fit": 1}, "method": "One abrupt interface between two stoichiometric slabs in vacuum, at 0 K, with the film strained to the substrate. Indices are on the axes of each space group's standard setting. Each crystal was relaxed beforehand in r²SCAN+rVV10 in VASP. The learned potential PET-MAD ranked its faces and endings, and with D3 chose the arrangement, and but for magnetic metals and some other magnets set the film's thinning and inner displacements and each slab's far face, which DFT holds as they are. r²SCAN+rVV10 in our DFT code (PAW, 480 eV, dipole correction) relaxed up to 6 Å on each side of the interface, and the same atoms of each slab alone, for up to three pairs of endings. The values are those of the pair with the highest work of separation less the cost of its two cuts, which is the potential's less what the bare slabs gain in DFT. Band edges are those of the unstrained bulk crystals in HSE06, plus any spin–orbit shift from r²SCAN in VASP, lined up by the atoms' potentials in each slab's middle, and followed to the interface along any field there.", "check_against_measurements": {"summary": "The valence offsets were compared with published measurements on 103 pairs, whatever face was measured, and the conduction offsets on 40, many of them derived from measured gaps. They were 0.91 and 0.93 eV off (root mean square). Half of the valence offsets were within 0.38 eV, but 19 missed by over 1 eV, and the worst by 3.9 eV. Sorted afterwards, those with a face that is said to be made neutral by a partly filled plane, or with a warning of a field, did no better than predicting no change, and those with a gap of over 6 eV were about 1.2 eV off. The work and the dipole are unchecked. About a fifth of the library was added after this comparison: most of its magnets, ordered alloys and semimetals, every crystal of over 24 atoms, and those with Pr, Nd or a noble gas.", "properties": {"valence offset": {"bar": "missed, with a mean error in a change of 0.92 eV, against a bar of 0.35 and 1.76 for predicting no change", "least_change_taken_as_resolved": "0.95 eV"}, "conduction offset": {"bar": "missed, with a mean error in a change of 0.70 eV, against a bar of 0.35 and 1.42 for predicting no change", "least_change_taken_as_resolved": "0.95 eV"}}}, "warnings": ["Only those faces of PbZrO₃ that have small cells were tried, so it may have one of lower energy.", "Nothing tests how far the two crystals would react in time, or whether this interface could be grown. Other faces, endings or oxygen contents can give very different values."], "caution": "Some of these results are doubtful; see the notes after them.", "substrate": {"formula": "LaInO3", "space_group": "Pnma", "lattice_lengths_A": [5.941, 8.227, 5.723], "face": "(001)", "cells_in_the_ending": 1, "outer_planes_before_relaxing": "O₂, O at 0.5 Å, La₂In₂ at 1.1 Å, O at 1.8 Å", "on_the_relaxed_bare_face": "each element's outermost atom lies at a depth of 0.0 Å for O, 0.8 Å for La and 0.9 Å for In", "hse06_gap_eV": 4.35, "r2scan_rvv10_gap_without_spin_orbit_coupling_eV": 3.51, "spin_orbit_coupling_included": true, "bare_ionisation_energy_eV": 6.54, "bare_electron_affinity_eV": 2.19}, "film": {"formula": "PbZrO3", "space_group": "Pbam", "lattice_lengths_A": [5.88, 11.804, 8.193], "face": "(100)", "cells_in_the_ending": 1, "outer_planes_before_relaxing": "O₂, Pb₂Zr₂ at 0.4 Å, O₆ at 1.7 Å, O₂ at 1.9 Å (the cut goes through a plane of Pb₃Zr₄O₃, and leaves it partly filled, with Pb₂Zr₂O)", "on_the_relaxed_bare_face": "each element's outermost atom lies at a depth of 0.0 Å for O, 0.6 Å for Zr and 0.8 Å for Pb", "note": "The lattice lengths are the unstrained crystal's, and the bare levels the strained film's.", "hse06_gap_eV": 3.53, "r2scan_rvv10_gap_without_spin_orbit_coupling_eV": 3.12, "spin_orbit_coupling_included": true, "bare_ionisation_energy_eV": 5.27, "bare_electron_affinity_eV": 1.74}, "fit": "1 cell of PbZrO₃(100) on 2 of LaInO₃(001), with [001] along [010], in 97.7 Å² and 280 atoms; the film is strained by +0.7% and +0.4% in the plane and −0.3% along its normal", "values": {"valence_offset_eV": 1.36, "conduction_offset_eV": 0.54, "work_of_separation_J_per_m2": 1.02, "shortest_distance_across_A": 2.12, "interface_dipole_eV": 0.09, "alignment": "staggered (type II), with the lower conduction edge in LaInO₃ and the higher valence edge in PbZrO₃"}, "standard_errors": {"work_of_separation_J_per_m2": 0.02, "valence_offset_eV": 0.04, "conduction_offset_eV": 0.04, "interface_dipole_eV": 0.1}, "definitions": {"valence_offset_eV": "The film's valence edge less the substrate's.", "conduction_offset_eV": "The film's conduction edge less the substrate's.", "work_of_separation_J_per_m2": "The energy to part the interface into two relaxed slabs, with the film still strained.", "shortest_distance_across_A": "The shortest distance between an atom of the substrate and one of the film.", "interface_dipole_eV": "How far joining raises the film's levels against the substrate's, from where a common vacuum level puts them.", "standard_errors": "Rough allowances for tied endings, a field in a slab, charge in r²SCAN's bands or a semimetal's gap on the k-mesh. They aren't statistical, and leave out the method's own error."}, "search": ["the learned potential PET-MAD, with D3's dispersion, relaxed 32 placings of 2 pairs of endings, and has a work of separation of 1.04 J/m² for this one", "LaInO₃ ends, before relaxing and in one cell of its face, in O₂, O at 0.5 Å, La₂In₂ at 1.1 Å, O at 1.8 Å", "PbZrO₃ ends, before relaxing and in one cell of its face, in O₂, Pb₂Zr₂ at 0.4 Å, O₆ at 1.7 Å, O₂ at 1.9 Å (the cut goes through a plane of Pb₃Zr₄O₃, and leaves it partly filled, with Pb₂Zr₂O)"], "other_endings": ["in the same DFT with PbZrO₃ ending in PbO₂, PbZr₂ at 0.4 Å, O₆ at 1.7 Å, O₂ at 1.9 Å (the cut goes through a plane of Pb₂Zr₄O₂, and leaves it partly filled, with PbZr₂O₂), which ranks 0.03 J/m² behind: valence offset +1.28 eV, conduction offset +0.46 eV, dipole +0.28 eV and work of separation 0.97 J/m², with a bare ionisation energy of 5.54 eV for PbZrO₃ and Zr–O nearest across (its joined cell's furthest atom, of O, moved 0.85 Å)", "another pair of endings ties with the first, in this ranking or in the potential's alone, so its values could have come first"], "bonding": "shortest distance across 2.12 Å (Zr–O, the film's atom first); contacts within 1.17 times their covalent radii and 0.7 Å of both atoms' shortest: Zr–O 2.0 per nm² at 2.12 Å, O–La 2.0 per nm² at 2.34–2.46 Å", "structure": {"cell_A": [[0.0, 8.227, 0.0], [-11.881, 0.0, 0.0], [0.0, 0.0, 56.0]], "symbols": "O O O La In In La O O O O O O La In In La O O O O O O La In In La O O O O O O La In In La O O O O O O La In In La O O O O O O La In In La O O O O O O La In In La O O O O O O La In In La O O O O O O La In In La O O O O O O La In In La O O O O O O La In In La O O O O O O La In In La O O O O O O La In In La O O O O O O La In In La O O O O O Zr Zr Pb Pb O O O O O O O O O Pb Pb O Zr Zr Zr Zr O Pb Pb O O O O O O O O O O Pb Pb O Zr Zr Zr Zr O Pb Pb O O O O O O O O O O Pb Pb O Zr Zr Zr Zr O Pb Pb O O O O O O O O O O Pb Pb O Zr Zr Zr Zr O Pb Pb O O O O O O O O O O Pb Pb O Zr Zr Zr Zr O Pb Pb O O O O O O O O O O Pb Pb O Zr Zr Zr Zr O Pb Pb O O O O O O O O O Pb Pb Zr Zr O O", "substrate_atoms": 140, "positions_from_the_learned_potential_A": [[-3.94, 3.94, 7.16], [-3.94, 0.19, 7.17], [-5.72, 6.17, 7.62], [-2.86, 2.07, 7.94], [-5.83, 8.22, 8.07], [-5.83, 4.13, 8.07], [-3.3, 6.18, 7.92], [-0.37, 2.06, 8.34], [-1.77, 4.57, 9.08], [-1.76, 7.76, 9.09], [-4.84, 4.47, 9.93], [-4.83, 7.86, 9.92], [-3.26, 2.06, 10.21], [-0.33, 6.17, 10.74], [-2.95, 8.22, 10.86], [-2.95, 4.12, 10.86], [-5.61, 2.06, 10.98], [-2.69, 6.17, 11.51], [-1.2, 3.59, 12.01], [-1.2, 0.53, 12.01], [-4.15, 3.62, 12.61], [-4.15, 0.5, 12.61], [-5.67, 6.17, 13.08], [-2.65, 2.06, 13.64], [-5.94, 0.0, 13.73], [-5.94, 4.11, 13.73], [-3.29, 6.17, 13.82], [-0.27, 2.06, 14.39], [-1.79, 4.61, 14.85], [-1.79, 7.73, 14.85], [-4.76, 4.61, 15.47], [-4.76, 7.73, 15.47], [-3.24, 2.06, 15.94], [-0.32, 6.17, 16.5], [-2.97, 0.0, 16.59], [-2.97, 4.11, 16.59], [-5.62, 2.06, 16.68], [-2.7, 6.17, 17.25], [-1.18, 3.62, 17.71], [-1.18, 0.5, 17.71], [-4.15, 3.62, 18.34], [-4.15, 0.5, 18.34], [-5.67, 6.17, 18.8], [-2.65, 2.06, 19.37], [-5.94, 0.0, 19.46], [-5.94, 4.11, 19.46], [-3.29, 6.17, 19.55], [-0.27, 2.06, 20.11], [-1.79, 4.61, 20.58], [-1.79, 7.73, 20.58], [-4.7, 4.62, 21.15], [-4.7, 7.71, 21.15], [-3.26, 2.06, 21.75], [-0.32, 6.17, 22.21], [-2.99, 0.0, 22.32], [-2.99, 4.11, 22.32], [-5.66, 2.06, 22.42], [-2.65, 6.17, 22.93], [-1.12, 3.69, 23.33], [-1.11, 0.41, 23.33], [-4.16, 3.73, 24.2], [-4.15, 0.37, 24.21], [-5.69, 6.16, 24.81], [-2.59, 2.07, 25.12], [-6.15, 0.02, 25.05], [-6.16, 4.08, 25.06], [-3.24, 6.19, 25.2], [-11.87, 2.07, 25.68], [-1.92, 4.33, 26.08], [-1.91, 8.06, 26.09], [-9.88, 3.94, 7.16], [-9.88, 0.19, 7.17], [-11.66, 6.17, 7.62], [-8.8, 2.07, 7.94], [-11.77, 8.22, 8.07], [-11.77, 4.13, 8.07], [-9.24, 6.18, 7.92], [-6.31, 2.06, 8.34], [-7.71, 4.57, 9.08], [-7.71, 7.76, 9.09], [-10.78, 4.47, 9.93], [-10.77, 7.86, 9.92], [-9.2, 2.06, 10.21], [-6.27, 6.17, 10.74], [-8.89, 8.22, 10.86], [-8.89, 4.12, 10.86], [-11.55, 2.06, 10.98], [-8.63, 6.17, 11.51], [-7.14, 3.59, 12.01], [-7.14, 0.53, 12.01], [-10.09, 3.62, 12.61], [-10.09, 0.5, 12.61], [-11.61, 6.17, 13.08], [-8.59, 2.06, 13.64], [0.0, 0.0, 13.73], [0.0, 4.11, 13.73], [-9.23, 6.17, 13.82], [-6.21, 2.06, 14.39], [-7.73, 4.61, 14.85], [-7.73, 7.73, 14.85], [-10.7, 4.61, 15.47], [-10.7, 7.73, 15.47], [-9.18, 2.06, 15.94], [-6.26, 6.17, 16.5], [-8.91, 0.0, 16.59], [-8.91, 4.11, 16.59], [-11.56, 2.06, 16.68], [-8.64, 6.17, 17.25], [-7.12, 3.62, 17.71], [-7.12, 0.5, 17.71], [-10.09, 3.62, 18.34], [-10.09, 0.5, 18.34], [-11.61, 6.17, 18.8], [-8.59, 2.06, 19.37], [0.0, 0.0, 19.46], [0.0, 4.11, 19.46], [-9.23, 6.17, 19.55], [-6.21, 2.06, 20.11], [-7.73, 4.61, 20.58], [-7.73, 7.73, 20.58], [-10.7, 4.59, 21.22], [-10.7, 7.75, 21.22], [-9.15, 2.05, 21.69], [-6.28, 6.17, 22.17], [-8.9, 0.02, 22.36], [-8.9, 4.09, 22.35], [-11.51, 2.06, 22.41], [-8.69, 6.17, 22.98], [-6.92, 3.91, 23.11], [-6.92, 0.2, 23.1], [-10.05, 3.62, 24.14], [-10.04, 0.49, 24.15], [-11.52, 6.18, 24.83], [-8.93, 2.04, 25.75], [-0.03, 0.04, 25.13], [-0.04, 4.09, 25.11], [-9.02, 6.16, 25.26], [-6.5, 2.05, 25.34], [-7.99, 4.28, 26.05], [-7.97, 8.01, 26.07], [-11.7, 2.11, 48.84], [-11.62, 6.22, 48.8], [-11.78, 4.17, 48.28], [-11.7, 0.06, 48.25], [-8.65, 2.39, 48.04], [-8.53, 6.21, 48.02], [-10.13, 4.01, 47.27], [-10.07, 0.12, 47.24], [-7.34, 7.87, 47.06], [-7.48, 4.23, 47.13], [-1.21, 0.01, 46.93], [-1.18, 4.26, 46.88], [-4.41, 0.34, 46.57], [-4.2, 3.83, 46.83], [-8.63, 2.1, 45.8], [-5.61, 6.76, 45.99], [-5.56, 2.37, 46.03], [-9.02, 6.19, 45.69], [-2.71, 0.12, 45.53], [-2.78, 4.21, 45.57], [-8.65, 0.05, 45.46], [-8.62, 4.2, 45.38], [-3.04, 6.27, 45.31], [-11.6, 2.13, 45.21], [-11.71, 6.22, 45.14], [-2.31, 2.14, 45.1], [-10.27, 0.25, 44.21], [-10.32, 3.95, 44.23], [-1.23, 4.6, 43.98], [-1.21, 7.9, 44.0], [-7.22, 4.29, 43.98], [-7.09, 8.08, 44.14], [-4.12, 3.88, 43.88], [-4.02, 0.31, 43.76], [-0.09, 2.13, 42.85], [-2.67, 6.23, 42.84], [-2.76, 2.14, 42.8], [-11.25, 6.24, 42.7], [-5.68, 4.19, 42.61], [-5.68, 0.07, 42.61], [-11.62, 4.19, 42.51], [-11.62, 0.06, 42.5], [-5.31, 6.24, 42.41], [-8.71, 2.14, 42.31], [-8.61, 6.24, 42.27], [-6.03, 2.13, 42.27], [-10.0, 3.93, 41.27], [-10.0, 0.34, 41.27], [-7.16, 7.9, 41.09], [-7.17, 4.58, 41.09], [-1.22, 8.13, 41.09], [-1.22, 4.36, 41.09], [-4.33, 0.33, 40.91], [-4.32, 3.92, 40.91], [-8.3, 2.13, 39.91], [-5.71, 6.25, 39.91], [-5.62, 2.12, 39.87], [-9.02, 6.24, 39.77], [-2.7, 0.07, 39.68], [-2.7, 4.19, 39.68], [-8.64, 0.07, 39.58], [-8.64, 4.19, 39.57], [-3.08, 6.24, 39.48], [-11.56, 2.12, 39.38], [-11.65, 6.25, 39.34], [-2.36, 2.13, 39.33], [-10.27, 0.33, 38.34], [-10.26, 3.91, 38.34], [-1.23, 4.59, 38.16], [-1.22, 7.9, 38.16], [-7.16, 4.36, 38.16], [-7.16, 8.12, 38.16], [-4.05, 3.93, 37.98], [-4.06, 0.34, 37.98], [-0.09, 2.13, 36.99], [-2.67, 6.23, 36.98], [-2.76, 2.14, 36.94], [-11.25, 6.24, 36.84], [-5.68, 4.19, 36.74], [-5.68, 0.07, 36.75], [-11.62, 4.19, 36.64], [-11.62, 0.06, 36.64], [-5.31, 6.24, 36.54], [-8.71, 2.14, 36.45], [-8.61, 6.24, 36.41], [-6.03, 2.13, 36.4], [-10.0, 3.93, 35.41], [-10.0, 0.34, 35.41], [-7.16, 7.9, 35.22], [-7.17, 4.58, 35.23], [-1.22, 8.13, 35.23], [-1.22, 4.36, 35.23], [-4.33, 0.33, 35.04], [-4.32, 3.92, 35.05], [-8.3, 2.13, 34.05], [-5.71, 6.25, 34.05], [-5.62, 2.12, 34.0], [-9.02, 6.24, 33.91], [-2.7, 0.07, 33.81], [-2.7, 4.19, 33.82], [-8.64, 0.07, 33.71], [-8.64, 4.19, 33.71], [-3.08, 6.24, 33.62], [-11.58, 2.09, 33.46], [-11.68, 6.18, 33.41], [-2.41, 2.13, 33.48], [-10.13, 0.42, 32.31], [-10.3, 3.96, 32.53], [-1.22, 4.54, 32.32], [-1.18, 7.92, 32.34], [-7.24, 4.43, 32.2], [-7.05, 8.15, 32.43], [-4.04, 4.01, 32.12], [-3.96, 0.25, 32.06], [-0.16, 2.11, 31.18], [-2.7, 6.3, 31.19], [-2.77, 2.12, 31.13], [-11.32, 6.21, 30.95], [-5.67, 4.22, 30.87], [-5.74, 0.05, 30.93], [-11.62, 4.11, 30.75], [-11.57, 0.04, 30.69], [-5.24, 6.27, 30.64], [-8.81, 1.8, 30.36], [-8.72, 5.69, 30.42], [-5.81, 2.15, 30.64], [-9.93, 3.86, 29.73], [-10.26, 0.54, 29.34], [-7.05, 8.08, 29.39], [-7.02, 4.63, 29.31], [-1.33, 8.17, 29.42], [-1.22, 4.21, 29.31], [-4.36, 0.3, 29.06], [-4.34, 3.91, 29.1], [-6.02, 6.39, 28.29], [-5.65, 2.08, 28.33], [-2.66, 0.02, 28.06], [-2.66, 4.17, 28.06], [-3.19, 6.21, 27.67], [-2.97, 2.09, 27.42]], "relaxed_positions_A": [[-3.94, 3.94, 7.16], [-3.94, 0.19, 7.17], [-5.72, 6.17, 7.62], [-2.86, 2.07, 7.94], [-5.83, 8.22, 8.07], [-5.83, 4.13, 8.07], [-3.3, 6.18, 7.92], [-0.37, 2.06, 8.34], [-1.77, 4.57, 9.08], [-1.76, 7.76, 9.09], [-4.84, 4.47, 9.93], [-4.83, 7.86, 9.92], [-3.26, 2.06, 10.21], [-0.33, 6.17, 10.74], [-2.95, 8.22, 10.86], [-2.95, 4.12, 10.86], [-5.61, 2.06, 10.98], [-2.69, 6.17, 11.51], [-1.2, 3.59, 12.01], [-1.2, 0.53, 12.01], [-4.15, 3.62, 12.61], [-4.15, 0.5, 12.61], [-5.67, 6.17, 13.08], [-2.65, 2.06, 13.64], [-5.94, 0.0, 13.73], [-5.94, 4.11, 13.73], [-3.29, 6.17, 13.82], [-0.27, 2.06, 14.39], [-1.79, 4.61, 14.85], [-1.79, 7.73, 14.85], [-4.76, 4.61, 15.47], [-4.76, 7.73, 15.47], [-3.24, 2.06, 15.94], [-0.32, 6.17, 16.5], [-2.97, 0.0, 16.59], [-2.97, 4.11, 16.59], [-5.62, 2.06, 16.68], [-2.7, 6.17, 17.25], [-1.18, 3.62, 17.71], [-1.18, 0.5, 17.71], [-4.15, 3.62, 18.34], [-4.15, 0.5, 18.34], [-5.67, 6.17, 18.8], [-2.65, 2.06, 19.37], [-5.94, 0.0, 19.46], [-5.94, 4.11, 19.46], [-3.29, 6.17, 19.55], [-0.27, 2.06, 20.11], [-1.79, 4.61, 20.58], [-1.79, 7.73, 20.58], [-4.7, 4.63, 21.15], [-4.7, 7.71, 21.15], [-3.27, 2.06, 21.75], [-0.3, 6.17, 22.21], [-2.99, 0.0, 22.33], [-2.99, 4.12, 22.33], [-5.66, 2.06, 22.43], [-2.64, 6.17, 22.94], [-1.14, 3.69, 23.35], [-1.13, 0.43, 23.34], [-4.17, 3.74, 24.19], [-4.16, 0.37, 24.2], [-5.67, 6.17, 24.79], [-2.61, 2.07, 25.1], [-6.15, 0.02, 25.06], [-6.16, 4.1, 25.06], [-3.23, 6.19, 25.21], [-11.85, 2.07, 25.7], [-1.94, 4.32, 26.08], [-1.92, 8.06, 26.09], [-9.88, 3.94, 7.16], [-9.88, 0.19, 7.17], [-11.66, 6.17, 7.62], [-8.8, 2.07, 7.94], [-11.77, 8.22, 8.07], [-11.77, 4.13, 8.07], [-9.24, 6.18, 7.92], [-6.31, 2.06, 8.34], [-7.71, 4.57, 9.08], [-7.71, 7.76, 9.09], [-10.78, 4.47, 9.93], [-10.77, 7.86, 9.92], [-9.2, 2.06, 10.21], [-6.27, 6.17, 10.74], [-8.89, 8.22, 10.86], [-8.89, 4.12, 10.86], [-11.55, 2.06, 10.98], [-8.63, 6.17, 11.51], [-7.14, 3.59, 12.01], [-7.14, 0.53, 12.01], [-10.09, 3.62, 12.61], [-10.09, 0.5, 12.61], [-11.61, 6.17, 13.08], [-8.59, 2.06, 13.64], [0.0, 0.0, 13.73], [0.0, 4.11, 13.73], [-9.23, 6.17, 13.82], [-6.21, 2.06, 14.39], [-7.73, 4.61, 14.85], [-7.73, 7.73, 14.85], [-10.7, 4.61, 15.47], [-10.7, 7.73, 15.47], [-9.18, 2.06, 15.94], [-6.26, 6.17, 16.5], [-8.91, 0.0, 16.59], [-8.91, 4.11, 16.59], [-11.56, 2.06, 16.68], [-8.64, 6.17, 17.25], [-7.12, 3.62, 17.71], [-7.12, 0.5, 17.71], [-10.09, 3.62, 18.34], [-10.09, 0.5, 18.34], [-11.61, 6.17, 18.8], [-8.59, 2.06, 19.37], [0.0, 0.0, 19.46], [0.0, 4.11, 19.46], [-9.23, 6.17, 19.55], [-6.21, 2.06, 20.11], [-7.73, 4.61, 20.58], [-7.73, 7.73, 20.58], [-10.7, 4.59, 21.21], [-10.7, 7.75, 21.21], [-9.15, 2.06, 21.7], [-6.28, 6.17, 22.17], [-8.9, 0.01, 22.35], [-8.9, 4.1, 22.35], [-11.52, 2.06, 22.41], [-8.7, 6.17, 22.97], [-6.93, 3.91, 23.12], [-6.93, 0.2, 23.12], [-10.08, 3.63, 24.11], [-10.08, 0.49, 24.12], [-11.52, 6.18, 24.85], [-8.94, 2.05, 25.69], [-0.05, 0.04, 25.13], [-0.06, 4.1, 25.12], [-9.05, 6.17, 25.26], [-6.47, 2.05, 25.34], [-8.02, 4.29, 26.03], [-8.0, 8.04, 26.04], [-11.69, 2.09, 48.84], [-11.62, 6.21, 48.81], [-11.77, 4.15, 48.29], [-11.7, 0.04, 48.26], [-8.64, 2.37, 48.05], [-8.53, 6.19, 48.02], [-10.13, 3.99, 47.28], [-10.06, 0.11, 47.25], [-7.33, 7.86, 47.06], [-7.48, 4.21, 47.14], [-1.2, -0.0, 46.93], [-1.17, 4.24, 46.89], [-4.41, 0.33, 46.58], [-4.2, 3.81, 46.84], [-8.62, 2.08, 45.81], [-5.61, 6.75, 46.0], [-5.56, 2.35, 46.04], [-9.02, 6.18, 45.7], [-2.71, 0.11, 45.53], [-2.78, 4.2, 45.58], [-8.65, 0.04, 45.47], [-8.62, 4.19, 45.39], [-3.03, 6.26, 45.32], [-11.6, 2.12, 45.22], [-11.71, 6.21, 45.15], [-2.31, 2.13, 45.11], [-10.27, 0.24, 44.21], [-10.32, 3.94, 44.24], [-1.23, 4.58, 43.99], [-1.21, 7.88, 44.0], [-7.21, 4.28, 43.99], [-7.09, 8.07, 44.14], [-4.11, 3.86, 43.89], [-4.02, 0.29, 43.77], [-0.09, 2.11, 42.86], [-2.67, 6.22, 42.85], [-2.76, 2.12, 42.81], [-11.24, 6.23, 42.71], [-5.68, 4.17, 42.62], [-5.68, 0.05, 42.62], [-11.62, 4.17, 42.52], [-11.62, 0.05, 42.51], [-5.31, 6.23, 42.41], [-8.7, 2.13, 42.32], [-8.61, 6.23, 42.28], [-6.03, 2.11, 42.27], [-10.0, 3.92, 41.28], [-10.0, 0.33, 41.28], [-7.15, 7.89, 41.1], [-7.16, 4.57, 41.1], [-1.22, 8.11, 41.1], [-1.22, 4.34, 41.1], [-4.33, 0.32, 40.91], [-4.32, 3.9, 40.92], [-8.3, 2.12, 39.92], [-5.71, 6.24, 39.92], [-5.62, 2.11, 39.88], [-9.02, 6.23, 39.78], [-2.7, 0.06, 39.68], [-2.7, 4.18, 39.69], [-8.64, 0.06, 39.58], [-8.64, 4.18, 39.58], [-3.08, 6.23, 39.49], [-11.55, 2.1, 39.39], [-11.65, 6.23, 39.34], [-2.36, 2.12, 39.34], [-10.27, 0.31, 38.35], [-10.26, 3.9, 38.34], [-1.22, 4.58, 38.16], [-1.21, 7.89, 38.17], [-7.16, 4.34, 38.17], [-7.16, 8.11, 38.16], [-4.05, 3.92, 37.98], [-4.06, 0.33, 37.99], [-0.09, 2.11, 36.99], [-2.67, 6.22, 36.99], [-2.76, 2.12, 36.95], [-11.24, 6.23, 36.85], [-5.68, 4.17, 36.75], [-5.68, 0.05, 36.75], [-11.62, 4.17, 36.65], [-11.62, 0.05, 36.65], [-5.31, 6.23, 36.55], [-8.7, 2.13, 36.45], [-8.61, 6.23, 36.41], [-6.03, 2.11, 36.41], [-10.0, 3.92, 35.41], [-10.0, 0.33, 35.41], [-7.15, 7.89, 35.23], [-7.16, 4.57, 35.24], [-1.22, 8.11, 35.24], [-1.22, 4.34, 35.24], [-4.33, 0.32, 35.05], [-4.32, 3.9, 35.06], [-8.3, 2.12, 34.06], [-5.71, 6.24, 34.06], [-5.62, 2.11, 34.01], [-9.02, 6.23, 33.91], [-2.7, 0.06, 33.82], [-2.7, 4.18, 33.82], [-8.64, 0.06, 33.72], [-8.64, 4.18, 33.71], [-3.08, 6.23, 33.63], [-11.57, 2.09, 33.47], [-11.68, 6.16, 33.44], [-2.41, 2.12, 33.47], [-10.11, 0.43, 32.3], [-10.29, 3.93, 32.52], [-1.21, 4.53, 32.33], [-1.17, 7.9, 32.36], [-7.24, 4.42, 32.2], [-7.05, 8.14, 32.43], [-4.03, 4.01, 32.1], [-3.95, 0.24, 32.05], [-0.17, 2.1, 31.18], [-2.69, 6.27, 31.21], [-2.75, 2.1, 31.13], [-11.32, 6.19, 30.97], [-5.67, 4.21, 30.88], [-5.73, 0.03, 30.94], [-11.62, 4.1, 30.75], [-11.58, 0.02, 30.71], [-5.24, 6.26, 30.63], [-8.83, 1.76, 30.39], [-8.71, 5.67, 30.47], [-5.81, 2.13, 30.63], [-9.93, 3.86, 29.73], [-10.26, 0.5, 29.34], [-7.07, 8.05, 29.41], [-7.02, 4.64, 29.32], [-1.35, 8.16, 29.44], [-1.23, 4.23, 29.33], [-4.38, 0.29, 29.03], [-4.35, 3.9, 29.08], [-6.02, 6.39, 28.31], [-5.66, 2.08, 28.34], [-2.66, 0.01, 28.07], [-2.66, 4.17, 28.07], [-3.18, 6.2, 27.67], [-2.97, 2.09, 27.42]], "largest_force_eV_per_A": 0.013}, "notes_on_the_results": {"warnings": ["PbZrO₃'s bare levels, and so the dipole, are those of its partly filled plane, and may be far from a real surface's. So may the line-up, where the crystals hardly bond.", "Alone, the slab of PbZrO₃ has rearranged, moving an atom of Pb by 1.6 Å. Its bare levels are that slab's, and the work is measured against it."]}, "run_times": ["structure search with the learned potential PET-MAD and D3 (280 atoms): 933 s on 16 vCPUs (AMD EPYC).", "r²SCAN+rVV10 potentials and edges of a bulk crystal in our DFT code, 2 runs (20 to 40 atoms): 13 to 16 s each on 16 vCPUs (AMD EPYC, Intel Xeon).", "HSE06 band edges of a bulk crystal in our DFT code, 2 runs (20 to 40 atoms): 16 to 50 s each on 60 vCPUs (AMD EPYC).", "r²SCAN+rVV10 relaxation of a slab in our DFT code, 5 runs (140 to 280 atoms): 71 to 2,941 s each on 16 vCPUs (AMD EPYC, Intel Xeon).", "r²SCAN+rVV10 single point of a slab in our DFT code, 2 runs (280 atoms): 296 to 306 s each on 60 vCPUs (Intel Xeon).", "r²SCAN+rVV10 single point of a slab in our DFT code, 3 runs (140 atoms): 81 to 120 s each on 16 vCPUs (Intel Xeon)."]}